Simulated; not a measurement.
{"formula": "AgInGa4Te8", "space_group": "C2", "property": "Seebeck coefficient against doping and temperature", "of": {"carriers": "holes"}, "method": {"name": "Boltzmann equation at a constant relaxation time, on HSE06's bands with spin–orbit coupling, as our own script fitted them to its levels and r²SCAN's", "program": "The DFT code and BoltzTraP2 26.3.1", "known_error": "In our tests on 16 doped crystals with gaps under 1 eV in r²SCAN, it missed 66 measured coefficients by 20 μV/K in the median, and nine in ten by under 70. Our checks add no k-points between the lines that a note describes, so a value can occasionally be off by several times what they show, above all where many bands cross near an edge, as in a supercell."}, "notes": ["Each mass is that of one parabolic band with as many holes and the same conductivity or Seebeck coefficient. Those are of the holes alone, and count the undoped crystal's own among them.", "The values without an axis are for grains of all orientations side by side. In so low a symmetry the axes are the conductivity's principal ones, which are found anew at each doping and temperature.", "While one sign of carrier conducts, the coefficient depends on how the relaxation time changes with energy, and not on its length. The second set of values has scattering in proportion to the density of states, which in doped crystals missed measurements by more, nearly always falling short, and sometimes had the wrong sign.", "Doping only moves the Fermi level in the static crystal's bands, which is crude at 10²¹ per cm³. Phonon drag and polarons are left out, and whether the crystal can be so doped or so heated isn't calculated.", "The remaining notes are on the crystal's structure and ground state.", "r²SCAN+rVV10 puts Cu's and Ag's filled d levels too high, so such a compound's gap is typically 0.6 to 1.1 eV too narrow, and can close.", "With spin–orbit coupling a gap in r²SCAN+rVV10 is usually too narrow, so it needn't be nearer the real one than the gap without."], "caution": "Some of these results are doubtful; see the notes after them.", "values": {"net_doping_per_cm3": [1e+18, 1e+19, 1e+20, 1e+21], "seebeck_coefficient_microvolt_per_K": {"300 K": [388, 216, 115, 36], "600 K": [553, 362, 197, 64], "900 K": [344, 431, 249, 84]}, "seebeck_coefficient_with_scattering_by_density_of_states_microvolt_per_K": {"300 K": [280, 105, 37, 16], "600 K": [415, 227, 87, 24], "900 K": [null, 296, 140, 34]}, "seebeck_coefficient_by_axis_microvolt_per_K": {"best conducting": {"300 K": [370, 198, 113, 34], "600 K": [542, 352, 198, 61], "900 K": [346, 429, 249, 82]}, "second": {"300 K": [388, 219, 120, 40], "600 K": [551, 358, 203, 70], "900 K": [296, 441, 256, 92]}, "third": {"300 K": [418, 241, 113, 34], "600 K": [569, 376, 190, 59], "900 K": [392, 422, 240, 78]}}, "conductivity_over_relaxation_time_1e18_per_ohm_m_s": {"300 K": [0.06, 0.54, 4.1, 31], "600 K": [0.043, 0.42, 3.8, 28], "900 K": [0.05, 0.36, 3.4, 25]}, "conductivity_over_relaxation_time_by_axis_1e18_per_ohm_m_s": {"best conducting": {"300 K": [0.078, 0.66, 4.3, 35], "600 K": [0.049, 0.47, 4.1, 32], "900 K": [0.055, 0.4, 3.7, 28]}, "second": {"300 K": [0.056, 0.5, 4.0, 31], "600 K": [0.041, 0.4, 3.8, 30], "900 K": [0.048, 0.35, 3.4, 27]}, "third": {"300 K": [0.046, 0.45, 3.9, 26], "600 K": [0.04, 0.4, 3.5, 24], "900 K": [0.047, 0.33, 3.1, 21]}}, "undoped_seebeck_coefficient_microvolt_per_K": {"600 K": -373, "900 K": -274}, "undoped_seebeck_coefficient_with_scattering_by_density_of_states_microvolt_per_K": {"600 K": -574, "900 K": -418}, "undoped_seebeck_coefficient_by_axis_microvolt_per_K": {"best conducting": {"600 K": -395, "900 K": -295}, "second": {"600 K": -385, "900 K": -295}, "third": {"600 K": -330, "900 K": -221}}, "undoped_conductivity_over_relaxation_time_1e18_per_ohm_m_s": {"600 K": 0.002, "900 K": 0.048}, "undoped_conductivity_over_relaxation_time_by_axis_1e18_per_ohm_m_s": {"best conducting": {"600 K": 0.0022, "900 K": 0.053}, "second": {"600 K": 0.002, "900 K": 0.05}, "third": {"600 K": 0.0017, "900 K": 0.041}}, "undoped_carriers_of_each_sign_per_cm3": {"600 K": 1.1e+16, "900 K": 3.2e+17}, "fermi_level_below_the_valence_band_top_eV": {"300 K": [-0.04, 0.02, 0.12, 0.34], "600 K": [-0.18, -0.05, 0.09, 0.32], "900 K": [-0.33, -0.16, 0.03, 0.3]}, "conductivity_mass_in_electron_masses": {"300 K": [0.47, 0.52, 0.69, 0.92], "600 K": [0.65, 0.67, 0.74, 0.99], "900 K": [0.78, 0.79, 0.83, 1.1]}, "seebeck_mass_in_electron_masses": {"300 K": [0.44, 0.51, 0.92, 1.2], "600 K": [0.8, 0.83, 1.0, 1.1], "900 K": [0.97, 0.98, 1.0, 0.98]}, "highest_power_factor_over_relaxation_time_1e10_W_per_m_K2_s": {"300 K": 6.3, "600 K": 18, "900 K": 27}, "doping_at_that_power_factor_per_cm3": {"300 K": 3e+20, "600 K": 3e+20, "900 K": 3e+20}, "seebeck_coefficient_at_that_power_factor_microvolt_per_K": {"300 K": 77, "600 K": 127, "900 K": 160}, "with_a_coefficient_of_at_least_100_microvolt_per_K": {"highest_power_factor_over_relaxation_time_1e10_W_per_m_K2_s": {"300 K": 5.9}, "doping_at_that_power_factor_per_cm3": {"300 K": 1e+20}, "seebeck_coefficient_at_that_power_factor_microvolt_per_K": {"300 K": 101}}, "gap_of_these_bands_eV": 0.75}, "structure": {"cell": {"a": 8.652, "b": 11.828, "c": 8.65, "beta": 90.25}, "sites": [["Ag", "2a", 0, 0, 0], ["In", "2b", 0, 0.5052, 0.5], ["Ga", "2a", 0, 0.5145, 0], ["Ga", "2b", 0, 0.99, 0.5], ["Ga", "4c", 0.2379, 0.7528, 0.2463], ["Te", "4c", 0.0079, 0.366, 0.2352], ["Te", "4c", 0.0204, 0.8635, 0.7429], ["Te", "4c", 0.2319, 0.1395, 0.4861], ["Te", "4c", 0.2452, 0.6398, 0.9879]], "relaxed_in": "r²SCAN+rVV10", "starting_structure": "a guess, made by putting other elements into another crystal's structure, and relaxing or resizing it with learned potentials"}, "ground_state": {"method": "r²SCAN+rVV10", "program": "dft", "energy_above_hull_meV_per_atom": 0, "magnetic_order": "none"}, "notes_on_the_results": {"notes": ["The bands are r²SCAN's, corrected by a fit to HSE06's own levels at 35 k-points. Near the edges the fit misses a point that is left out of it by about 3 meV, on average.", "The bands have a gap of 0.75 eV, against a gap of 0.41 eV in r²SCAN with spin–orbit coupling. HSE06 was made self-consistent on a thin k-mesh, which can widen a narrow gap by about 0.05 eV.", "Within 0.3 eV of their top, the valence bands have maxima at Γ (one valley) and at Γ (one valley, 0.12 eV lower).", "The sums count the calculated bands' states within 1.2 eV of the band edges, with BoltzTraP2's limit on the Fermi function's argument (fd._FD_XMAX) set to 60. For the second set, our script finds the mean squared velocity at each energy in bins of 0.005 meV, on up to eight randomly shifted k-meshes.", "BoltzTraP2 interpolated the bands from 1,047 k-points that symmetry leaves distinct, and misses further points near the edges by about 1 meV. The crystal's lattice planes lie up to 8.6 Å apart, so each k-point near a band edge was put on a line of 12 across the zone, at right angles to those planes. As a check, the sums were repeated with lines of half as many, and with a Fourier series that is smoother from one line to the next, each time with other random shifts. That changes the given tables of Seebeck coefficients and conductivities by 5% or less, with a coefficient's size taken as at least 86 μV/K and at most 500. Any that it changes by over 5%, or doesn't give, is null, as is an axis's coefficient wherever its conductivity is. So is any mass or power factor that rests on one, or itself changes by over 10%, or whose best doping isn't settled.", "The undoped crystal's own electrons and holes change the coefficient by 10 μV/K or more up to 10¹⁸ per cm³ at 900 K, and the second set's often at heavier doping and lower temperature too. Those values hang on the gap, and on giving electrons and holes the same relaxation time.", "The undoped values hang on the gap, and the coefficient above all on the assumption that electrons and holes have the same relaxation time. At 600 K they hold only for a perfect crystal, since a real one's defects can outnumber so few carriers. At 300 K so few carriers cross the gap that they aren't given.", "The highest power factor is sought among the dopings of 10¹⁷ to 10²¹ per cm³ that give the coefficient the carriers' own sign, and leave the Fermi level within 0.5 eV of the gap. At 300 K its coefficient is under 100 μV/K in size, so the carriers' own conduction of heat would leave a poor thermoelectric."]}, "run_times": {"this_property": ["r²SCAN single point (14 atoms, 24 k-points): 22 s on 4 vCPUs (AMD EPYC).", "r²SCAN single point (14 atoms, 96 k-points): 16 s on 16 vCPUs (AMD EPYC).", "r²SCAN single point with band energies, 2 runs (14 atoms, 63 k-points): 18 s (bands at 13 k-points) and 47 s (bands at 113 k-points) on 16 vCPUs (AMD EPYC).", "r²SCAN+SOC single point with band energies, 9 runs (14 atoms, 48 k-points): from 22 s (bands at 9 k-points) to 2.5 min (bands at 56 k-points) on 16 vCPUs, summing to 12 min.", "Gaussian-process model of a hybrid's correction to the bands, 3 runs: 2 s each on 4 vCPUs (AMD EPYC), summing to 6 s.", "HSE06+SOC single point with band energies, 4 runs (14 atoms, 8 k-points, light settings): from 2.7 min (bands at 6 k-points) to 6.0 min (bands at 9 k-points) on 32 vCPUs (Intel Xeon), summing to 16 min.", "r²SCAN+SOC single point with band energies, 11 runs (14 atoms, 48 k-points): from 1.9 min (bands at 70 k-points) to 8.9 min (bands at 69 k-points) on 16 vCPUs (Intel Xeon), summing to 47 min.", "BoltzTraP2, band interpolation and Boltzmann transport, 3 runs (14 atoms, 18 bands): from 31 s (1,047 irreducible k-points) to 40 s (777 irreducible k-points) on 4 vCPUs, summing to 1.8 min.", "BoltzTraP2, band interpolation and search for valleys (14 atoms, 18 bands, 289 irreducible k-points): 9 s on 4 vCPUs (AMD EPYC).", "Together these used 25 vCPU-hours."]}}